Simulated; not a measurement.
{"subject": "Diffusion of S in place of Al, with one Al vacancy, along the Σ5 (310)[001] symmetric tilt boundary of RhAl (CsCl type)", "series": ["Vacancies, alone or with a guest, diffusing along the Σ5 (310)[001] symmetric tilt boundary of RhAl (CsCl type), in which the moving element changes", "Diffusion of S in place of Al, with one Al vacancy, along grain boundaries of RhAl (CsCl type), in which the boundary changes"], "method": "Plane-wave PAW r²SCAN, at a cutoff of 450 eV, with no spin–orbit coupling, zero-point energy, tunnelling or entropy. The periodic cell has 156 sites and one defect, 8.9 Å from its images. Its size is fixed, as are the atoms at its second boundary, 12.7 Å away. The perfect crystal's cell has 128 sites, and meshes that are about as dense. A learned potential proposed the defect's forms and the hops between them, some of several atoms at once, within about 4.5 Å of the boundary. An optimiser of ours then relaxed on r²SCAN's forces the forms that might be lowest, and the forms and saddles of the lowest routes, aiming at 0.03 eV/Å, on 5 k-points and with a Gaussian smearing of 0.25 eV. Those runs had no spin. It passed by those of the host's hops that the potential, corrected by the case's DFT results, put about 0.3 eV or more under their route's top. Hops in which atoms pass from site to site in a ring round the cell, or that take an antisite about half its width from the rest of the defect, were left out. Each relaxed hop was traced from end to end, in steps that move no atom by more than about 1 Å, so a short one may have no points but its ends and its top. No frequencies were calculated. Each energy is a single point on 27 k-points, with a search for lower electronic states, extrapolated from a smearing of 0.15 eV. There the program solves a few k-points and interpolates to the rest, and the search's trials take a coarser mesh. The other methods are such single points on r²SCAN's deciding structures, on 27 k-points, scaled to their own volume of RhAl: PBEsol (360 eV, lengths × 0.9977) and RPBE (360 eV, lengths × 1.0142). Lengths, charges and moments are r²SCAN's. A route is a chain of hops that carries S on without end, at least partly along the named direction, and its migration barrier is its highest point over that defect's lowest form. A guest and its vacancy or extra atom travel together, within about half the cell's width, so routes on which they part are left out. Of the host's atoms only Al was sent from site to site, so forms and routes with antisites weren't sought, though any that turned up count. They could raise or lower the barrier. Each migration barrier counts from the lowest state in its own cell, so where the boundary binds the mover it can have a higher one than the crystal and still carry more.", "known_errors": "In random cases without a gap, a second search, twice as hard and on another potential, changed the easiest direction's value by 0.03 eV on average (2% of the mean value), and by over 0.1 eV in 4 of 32, and the other direction's by 0.02 eV on average (1% of the mean value), and by over 0.1 eV in 3 of 32. In tests, mostly of metals' grain boundaries, a new search in a cell of about twice the area changed the easiest direction's value by 0.15 eV on average (8% of the mean value), and by over 0.1 eV in 7 of 12, and the other direction's by 0.13 eV on average (6% of the mean value), and by over 0.1 eV in 3 of 11. One ordered boundary or interface at 0 K isn't a real one, which is more disordered and has many routes. ", "lab_check": "Too few measurements could be compared to pass or fail our migration barriers in conducting compounds. The mean error of r²SCAN was 1.56 eV for 3 loosely measured activation energies of guests in films of TiN (205% of their size, with all of ours too high). Such measurements disagree widely, and a film may have open gaps between its grains.", "clean_boundary": {"method": "r²SCAN", "crystal": "CsCl type", "sigma": 5, "disorientation_deg": 36.87, "energy_J_m2": 1.503, "excess_volume_A": 0.47, "work_of_separation_J_m2": 3.5, "roomiest_hole_radius_A": 2.24, "roomiest_hole_radius_in_the_bulk_A": 1.67, "repeat_in_coincidence_cells": 1, "found_by": "A search of 1,000 trials on interatomic potentials, ranked by the learned PET-MAD, varied the grains' slide, the boundary's number of atoms and its repeat, at the crystal's composition. r²SCAN relaxed the lowest candidates, and this is the lowest of those that ended soundly, or the simplest that ties with it."}, "in_the_perfect_crystal": [{"defect": "S in place of Al, with one Al vacancy", "searched": {"PET-MAD": {"starts": 20, "forms": 4, "paths": 5}, "r²SCAN": {"forms": 2, "paths": 2}}, "forms": [{"form": "A", "S": {"neighbours_A": {"Rh": [2.31, 2.31, 2.31, 2.31]}, "next_atom_beyond_those_A": 2.97, "Voronoi_volume_A3": 14.2, "from_the_nearest_Al_site_A": 0.54, "Bader_charge_e": -0.4}, "emptiest_Al_site_before_it_was_emptied": {"neighbours_A": {"Rh": [2.58, 2.58, 2.58, 2.58, 2.58, 2.58, 2.58, 2.58], "Al": [2.98, 2.98, 2.98, 2.98, 2.98, 2.98]}, "next_atom_beyond_those_A": 4.21, "Voronoi_volume_A3": 13.2}, "nearest_atom_to_that_site_now_A": 2.44, "S_to_that_A": 2.44, "over_the_lowest_form_eV": {"r²SCAN": 0.0}}, {"form": "B", "S": {"neighbours_A": {"Rh": [2.33, 2.33, 2.41, 2.41]}, "next_atom_beyond_those_A": 2.65, "Voronoi_volume_A3": 13.3, "from_the_nearest_Al_site_A": 0.41, "Bader_charge_e": -0.52}, "emptiest_Al_site_before_it_was_emptied": {"neighbours_A": {"Rh": [2.58, 2.58, 2.58, 2.58, 2.58, 2.58, 2.58, 2.58], "Al": [2.98, 2.98, 2.98, 2.98, 2.98, 2.98]}, "next_atom_beyond_those_A": 4.21, "Voronoi_volume_A3": 13.2}, "nearest_atom_to_that_site_now_A": 2.59, "S_to_that_A": 3.88, "over_the_lowest_form_eV": {"r²SCAN": 0.57}}], "main_hops": [{"hop": 1, "between_forms": ["A", "A"], "atoms_that_move_A": [["S", 1.9]], "S_at_the_top": {"neighbours_A": {"Rh": [2.23, 2.23, 2.23, 2.23]}, "next_atom_beyond_those_A": 3.32, "Voronoi_volume_A3": 16.5, "Bader_charge_e": -0.45}, "top_over_its_two_ends_eV": {"r²SCAN": [0.68, 0.68]}, "top_over_the_lowest_form_eV": {"r²SCAN": 0.68}}, {"hop": 2, "between_forms": ["A", "B"], "atoms_that_move_A": [["Al", 2.88]], "Al_at_the_top": {"neighbours_A": {"Rh": [2.32, 2.33, 2.35, 2.35], "S": [2.46]}, "next_atom_beyond_those_A": 3.24, "Voronoi_volume_A3": 16.6, "Bader_charge_e": 2.1}, "top_over_its_two_ends_eV": {"r²SCAN": [2.12, 1.55]}, "top_over_the_lowest_form_eV": {"r²SCAN": 2.12}}], "lowest_route_in_any_direction": {"hops_in_a_repeat": 5, "repeat_A": 2.98, "highest_hop": 2, "migration_barrier_eV": {"r²SCAN": 2.12, "PBEsol": 2.12, "RPBE": 1.87}}}], "at_the_boundary": [{"defect": "S in place of Al, with one Al vacancy", "searched": {"PET-MAD": {"starts": 91, "forms": 108, "paths": 257}, "r²SCAN": {"forms": 23, "paths": 14, "further_tops_looked_at": 4}}, "forms": [{"form": "A", "S": {"height_A": 0.73, "neighbours_A": {"Rh": [2.3, 2.44, 2.45], "Al": [2.32, 2.33]}, "next_atom_beyond_those_A": 3.23, "Voronoi_volume_A3": 16.2, "from_the_nearest_Al_site_A": 1.6}, "emptiest_Al_site_before_it_was_emptied": {"height_A": 1.3, "neighbours_A": {"Rh": [2.5, 2.5, 2.53, 2.53, 2.62, 2.62], "Al": [2.6, 2.84, 2.9, 2.98, 2.98, 3.13]}, "next_atom_beyond_those_A": 3.96, "Voronoi_volume_A3": 14.2}, "nearest_atom_to_that_site_now_A": 1.6, "S_to_that_A": 1.6, "over_the_lowest_form_eV": {"r²SCAN": 0.0}}, {"form": "B", "S": {"height_A": 0.0, "neighbours_A": {"Rh": [2.44, 2.45, 2.48], "Al": [2.53, 2.53, 2.62]}, "next_atom_beyond_those_A": 3.16, "Voronoi_volume_A3": 18.0, "from_the_nearest_Al_site_A": 1.71}, "emptiest_Al_site_before_it_was_emptied": {"height_A": 1.3, "neighbours_A": {"Rh": [2.5, 2.5, 2.53, 2.53, 2.62, 2.62], "Al": [2.6, 2.84, 2.9, 2.98, 2.98, 3.13]}, "next_atom_beyond_those_A": 3.96, "Voronoi_volume_A3": 14.2}, "nearest_atom_to_that_site_now_A": 1.71, "S_to_that_A": 1.71, "over_the_lowest_form_eV": {"r²SCAN": 0.94}}, {"form": "C", "S": {"height_A": 0.03, "neighbours_A": {"Al": [2.29, 2.39, 2.46, 2.72, 2.96], "Rh": [2.34, 2.41, 2.64]}, "next_atom_beyond_those_A": 3.44, "Voronoi_volume_A3": 14.0, "from_the_nearest_Al_site_A": 1.89}, "emptiest_Al_site_before_it_was_emptied": {"height_A": 1.3, "neighbours_A": {"Rh": [2.5, 2.5, 2.53, 2.53, 2.62, 2.62], "Al": [2.6, 2.84, 2.9, 2.98, 2.98, 3.13]}, "next_atom_beyond_those_A": 3.96, "Voronoi_volume_A3": 14.2}, "nearest_atom_to_that_site_now_A": 2.2, "S_to_that_A": 4.46, "host_atoms_well_off_their_sites": 1, "over_the_lowest_form_eV": {"r²SCAN": 1.05}}, {"form": "D", "S": {"height_A": 0.53, "neighbours_A": {"Al": [2.21, 2.23], "Rh": [2.3, 2.3]}, "next_atom_beyond_those_A": 3.05, "Voronoi_volume_A3": 15.7, "from_the_nearest_Al_site_A": 1.45}, "emptiest_Al_site_before_it_was_emptied": {"height_A": 1.3, "neighbours_A": {"Rh": [2.5, 2.5, 2.53, 2.53, 2.62, 2.62], "Al": [2.6, 2.84, 2.9, 2.98, 2.98, 3.13]}, "next_atom_beyond_those_A": 3.96, "Voronoi_volume_A3": 14.2}, "nearest_atom_to_that_site_now_A": 2.28, "S_to_that_A": 3.73, "over_the_lowest_form_eV": {"r²SCAN": 1.15}}, {"form": "E", "S": {"height_A": 0.06, "neighbours_A": {"Rh": [2.38, 2.43, 2.43, 2.45], "Al": [2.41]}, "next_atom_beyond_those_A": 3.09, "Voronoi_volume_A3": 16.1, "from_the_nearest_Al_site_A": 0.75}, "emptiest_Al_site_before_it_was_emptied": {"height_A": 1.3, "neighbours_A": {"Rh": [2.5, 2.5, 2.53, 2.53, 2.62, 2.62], "Al": [2.6, 2.84, 2.9, 2.98, 2.98, 3.13]}, "next_atom_beyond_those_A": 3.96, "Voronoi_volume_A3": 14.2}, "nearest_atom_to_that_site_now_A": 2.35, "S_to_that_A": 3.13, "over_the_lowest_form_eV": {"r²SCAN": 1.34}}, {"form": "F", "S": {"height_A": 0.26, "neighbours_A": {"Rh": [2.28, 2.28, 2.46, 2.46]}, "next_atom_beyond_those_A": 2.78, "Voronoi_volume_A3": 15.6, "from_the_nearest_Al_site_A": 0.59}, "emptiest_Al_site_before_it_was_emptied": {"height_A": 3.06, "neighbours_A": {"Rh": [2.47, 2.47, 2.59, 2.59, 2.6, 2.6, 2.61, 2.61], "Al": [2.95, 2.98, 2.98, 2.98, 3.01, 3.2]}, "next_atom_beyond_those_A": 4.18, "Voronoi_volume_A3": 13.2}, "nearest_atom_to_that_site_now_A": 2.35, "S_to_that_A": 2.83, "over_the_lowest_form_eV": {"r²SCAN": 2.16}}, {"form": "G", "S": {"height_A": 0.05, "neighbours_A": {"Rh": [2.31, 2.31, 2.36, 2.36]}, "next_atom_beyond_those_A": 3.05, "Voronoi_volume_A3": 15.7, "from_the_nearest_Al_site_A": 0.63}, "emptiest_Al_site_before_it_was_emptied": {"height_A": 1.94, "neighbours_A": {"Rh": [2.51, 2.51, 2.64, 2.64, 2.69, 2.69, 2.71, 2.71], "Al": [2.9, 2.98, 2.98, 3.01, 3.16]}, "next_atom_beyond_those_A": 3.88, "Voronoi_volume_A3": 14.4}, "nearest_atom_to_that_site_now_A": 2.51, "S_to_that_A": 3.63, "over_the_lowest_form_eV": {"r²SCAN": 2.32}}, {"form": "H", "S": {"height_A": 0.02, "neighbours_A": {"Al": [2.14], "Rh": [2.16, 2.16, 2.28, 2.28]}, "next_atom_beyond_those_A": 3.11, "Voronoi_volume_A3": 13.1, "from_the_nearest_Al_site_A": 1.23}, "emptiest_Al_site_before_it_was_emptied": {"height_A": 0.0, "neighbours_A": {"Rh": [2.69, 2.69, 2.69, 2.69, 2.73, 2.73, 2.73, 2.73], "Al": [2.98, 2.98, 3.13, 3.13, 3.2, 3.2]}, "next_atom_beyond_those_A": 4.21, "Voronoi_volume_A3": 15.7}, "nearest_atom_to_that_site_now_A": 2.72, "S_to_that_A": 3.05, "host_atoms_well_off_their_sites": 1, "over_the_lowest_form_eV": {"r²SCAN": 3.55}}], "main_hops": [{"hop": 1, "between_forms": ["D", "C"], "atoms_that_move_A": [["S", 1.41], ["Al", 0.92]], "S_at_the_top": {"height_A": 0.21, "neighbours_A": {"Al": [2.22, 2.26], "Rh": [2.27, 2.43]}, "next_atom_beyond_those_A": 2.79, "Voronoi_volume_A3": 15.0}, "top_over_its_two_ends_eV": {"r²SCAN": [0.15, 0.25]}, "top_over_the_lowest_form_eV": {"r²SCAN": 1.3}}, {"hop": 2, "between_forms": ["C", "B"], "atoms_that_move_A": [["Al", 2.12]], "Al_at_the_top": {"height_A": 0.95, "neighbours_A": {"Rh": [2.32, 2.41, 2.42], "Al": [2.54]}, "next_atom_beyond_those_A": 3.06, "Voronoi_volume_A3": 17.3}, "top_over_its_two_ends_eV": {"r²SCAN": [0.6, 0.71]}, "top_over_the_lowest_form_eV": {"r²SCAN": 1.65}}, {"hop": 3, "between_forms": ["E", "H"], "atoms_that_move_A": [["S", 2.43], ["Al", 0.89]], "S_at_the_top": {"height_A": 0.04, "neighbours_A": {"Rh": [2.14, 2.15], "Al": [2.15]}, "next_atom_beyond_those_A": 2.58, "Voronoi_volume_A3": 14.5}, "top_over_its_two_ends_eV": {"r²SCAN": [2.35, 0.13]}, "top_over_the_lowest_form_eV": {"r²SCAN": 3.69}}, {"hop": 4, "between_forms": ["F", "G"], "atoms_that_move_A": [["Al", 3.03]], "Al_at_the_top": {"height_A": 2.48, "neighbours_A": {"Rh": [2.29, 2.29, 2.34, 2.34], "S": [2.69]}, "next_atom_beyond_those_A": 3.34, "Voronoi_volume_A3": 17.7}, "top_over_its_two_ends_eV": {"r²SCAN": [2.25, 2.09]}, "top_over_the_lowest_form_eV": {"r²SCAN": 4.42}}], "lowest_route_along_[001]": {"hops_in_a_repeat": 7, "repeat_A": {"[001]": 2.98, "[1-30]": 0.0}, "highest_hop": 2, "migration_barrier_eV": {"r²SCAN": 1.65, "PBEsol": 1.6, "RPBE": 1.44}}, "lowest_route_along_[1-30]": {"hops_in_a_repeat": 20, "repeat_A": {"[001]": 2.98, "[1-30]": 9.42}, "highest_hop": 4, "migration_barrier_eV": {"r²SCAN": 4.42, "PBEsol": 4.41, "RPBE": 3.94}}}], "result": {"in the perfect crystal": {"migration_barrier_eV": {"r²SCAN": 2.12, "PBEsol": 2.12, "RPBE": 1.87}}, "along [001]": {"migration_barrier_eV": {"r²SCAN": 1.65, "PBEsol": 1.6, "RPBE": 1.44}}, "along [1-30]": {"migration_barrier_eV": {"r²SCAN": 4.42, "PBEsol": 4.41, "RPBE": 3.94}}, "segregation_energy_eV_negative_if_bound": {"r²SCAN": -2.6, "PBEsol": -2.34, "RPBE": -2.18}, "easiest_top_over_the_lowest_state_in_the_perfect_crystal_eV": {"r²SCAN": -0.95, "PBEsol": -0.74, "RPBE": -0.74}, "easiest_direction_less_the_perfect_crystal_eV": {"r²SCAN": -0.46, "PBEsol": -0.52, "RPBE": -0.44}, "agreement": "The methods agree on the sign. In r²SCAN, PBEsol and RPBE the migration barrier is lower along the boundary. They span 0.08 eV, or 15% of the largest.", "with_the_segregation_energy_counted": {"about": "That difference plus the segregation energy is the change in the activation energy of the flux that this defect carries, while it's dilute and in equilibrium with the perfect crystal. A strongly bound one soon fills its sites, and then gains less. Another defect may carry more.", "easiest_direction_less_the_perfect_crystal_eV": {"r²SCAN": -3.06, "PBEsol": -2.86, "RPBE": -2.62}, "agreement": "The methods agree on the sign. In r²SCAN, PBEsol and RPBE that flux has a lower activation energy along the boundary. They span 0.44 eV, or 14% of the largest."}, "log10_rates": {"about": "The common logarithm of (kT/h) exp(−E/kT), per second, with that migration barrier as E. The prefactor is assumed, and entropies and correlation are left out, so it may be off by a few powers of ten. It's for a defect that is already there.", "at_100_C": {"easiest direction": {"r²SCAN": -9.4, "PBEsol": -8.7, "RPBE": -6.6, "spread": 2.8}, "perfect crystal": {"r²SCAN": -15.7, "PBEsol": -15.7, "RPBE": -12.4, "spread": 3.3}}, "at_400_C": {"easiest direction": {"r²SCAN": 0.8, "PBEsol": 1.2, "RPBE": 2.4, "spread": 1.6}, "perfect crystal": {"r²SCAN": -2.7, "PBEsol": -2.7, "RPBE": -0.9, "spread": 1.8}}}}, "structures": {"of": "S in place of Al, with one Al vacancy, at the boundary, relaxed in r²SCAN", "cell_A": [[8.9356, 0.0, 0.0], [0.0, 9.419, 0.0], [0.0, 0.0, 25.4271]], "boundary_at_z_A": 12.71, "symbols": "Rh Rh Rh Rh Rh Rh Rh Rh Rh Al Al Al Al Al Al Al Al Al Al Al Al Al Al Al Rh Rh Rh Rh Rh Rh Rh Rh Rh Rh Rh Rh Rh Rh Rh Rh Rh Rh Rh Rh Rh Rh Rh Rh Rh Rh Rh Rh Rh Rh Rh Rh Rh Rh Rh Rh Rh Rh Rh Rh Rh Rh Rh Rh Rh Rh Rh Rh Rh Rh Rh Rh Rh Rh Rh Rh Rh Rh Rh Rh Rh Rh Rh Rh Rh Rh Rh Rh Rh Al Al Al Al Al Al Al Al Al Al Al Al Al Al Al Al Al Al Al Al Al Al Al Al Al Al Al Al Al Al Al Al Al Al Al Al Al Al Al Al Al Al Al Al Al Al Al Al Al Al Al Al Al Al Al Al Al Al Al Al Al S", "lowest_form_A": [[0.0, 4.36, 0.0], [0.0, 1.32, 1.29], [0.0, 1.32, 24.13], [2.98, 4.36, 0.0], [2.98, 1.32, 1.29], [2.98, 1.32, 24.13], [5.96, 4.36, 0.0], [5.96, 1.32, 1.29], [5.96, 1.32, 24.13], [1.49, 8.92, 0.0], [1.49, 6.07, 1.3], [1.49, 3.24, 1.94], [1.49, 3.24, 23.49], [1.49, 6.07, 24.12], [4.47, 8.92, 0.0], [4.47, 6.07, 1.3], [4.47, 3.24, 1.94], [4.47, 3.24, 23.49], [4.47, 6.07, 24.12], [7.45, 8.92, 0.0], [7.45, 6.07, 1.3], [7.45, 3.24, 1.94], [7.45, 3.24, 23.49], [7.45, 6.07, 24.12], [0.0, 7.96, 2.09], [0.0, 5.1, 3.07], [0.0, 2.35, 4.03], [0.0, 8.93, 4.97], [-0.0, 6.1, 5.89], [-0.0, 3.29, 6.87], [-0.0, 0.47, 7.78], [-0.0, 7.06, 8.7], [0.01, 4.28, 9.69], [-0.02, 1.42, 10.68], [-0.01, 8.04, 11.44], [-0.04, 5.27, 12.78], [-0.0, 8.11, 14.0], [0.02, 1.51, 14.68], [0.02, 4.31, 15.72], [0.0, 7.09, 16.72], [0.0, 0.51, 17.63], [0.0, 3.32, 18.53], [0.0, 6.12, 19.54], [0.0, 8.95, 20.45], [-0.0, 2.36, 21.39], [-0.0, 5.11, 22.36], [-0.0, 7.97, 23.34], [2.98, 7.96, 2.09], [2.98, 5.1, 3.07], [2.98, 2.35, 4.04], [2.98, 8.93, 4.97], [2.98, 6.1, 5.89], [2.98, 3.29, 6.89], [2.98, 0.46, 7.78], [2.98, 7.03, 8.71], [2.98, 4.21, 9.76], [2.98, 1.38, 10.58], [2.98, 8.03, 11.41], [2.98, 5.52, 12.78], [2.98, 8.11, 14.0], [2.98, 1.48, 14.74], [2.98, 4.3, 15.67], [2.98, 7.09, 16.72], [2.98, 0.5, 17.65], [2.98, 3.32, 18.54], [2.98, 6.12, 19.54], [2.98, 8.95, 20.46], [2.98, 2.36, 21.39], [2.98, 5.11, 22.36], [2.98, 7.97, 23.34], [5.96, 7.96, 2.09], [5.96, 5.1, 3.07], [5.96, 2.35, 4.03], [5.96, 8.93, 4.97], [5.96, 6.1, 5.89], [5.96, 3.29, 6.87], [5.96, 0.48, 7.78], [5.96, 7.06, 8.7], [5.94, 4.28, 9.69], [5.97, 1.42, 10.68], [5.96, 8.04, 11.44], [6.0, 5.27, 12.78], [5.96, 8.11, 14.0], [5.94, 1.51, 14.68], [5.94, 4.31, 15.72], [5.96, 7.09, 16.72], [5.96, 0.51, 17.63], [5.96, 3.32, 18.53], [5.96, 6.12, 19.54], [5.96, 8.95, 20.45], [5.96, 2.36, 21.39], [5.96, 5.11, 22.36], [5.96, 7.97, 23.34], [1.49, 0.44, 3.07], [1.49, 7.05, 3.99], [1.49, 4.2, 4.98], [1.49, 1.41, 5.9], [1.49, 7.99, 6.86], [1.5, 5.17, 7.84], [1.46, 2.36, 8.81], [1.47, 8.96, 9.68], [1.46, 6.1, 10.75], [1.5, 0.42, 12.68], [1.44, 3.42, 13.71], [1.48, 6.2, 14.7], [1.5, 9.02, 15.73], [1.5, 2.39, 16.6], [1.5, 5.22, 17.61], [1.49, 8.02, 18.57], [1.49, 1.44, 19.53], [1.49, 4.22, 20.45], [1.49, 7.06, 21.44], [1.49, 0.46, 22.36], [4.47, 0.44, 3.07], [4.47, 7.05, 3.99], [4.47, 4.2, 4.98], [4.47, 1.41, 5.9], [4.46, 7.99, 6.86], [4.45, 5.17, 7.84], [4.49, 2.36, 8.81], [4.48, 8.96, 9.68], [4.49, 6.1, 10.75], [4.52, 3.41, 13.71], [4.46, 0.42, 12.68], [4.48, 6.2, 14.7], [4.46, 9.02, 15.73], [4.46, 2.39, 16.6], [4.45, 5.22, 17.61], [4.47, 8.02, 18.57], [4.47, 1.44, 19.53], [4.47, 4.22, 20.45], [4.47, 7.06, 21.44], [4.47, 0.46, 22.36], [7.45, 0.44, 3.07], [7.45, 7.05, 3.99], [7.45, 4.2, 4.97], [7.45, 1.41, 5.9], [7.44, 7.99, 6.86], [7.45, 5.17, 7.85], [7.45, 2.35, 8.8], [7.44, 9.0, 9.71], [7.45, 6.14, 10.73], [7.44, 3.38, 11.41], [7.45, 0.5, 12.68], [7.45, 3.43, 13.97], [7.45, 6.21, 14.69], [7.45, 9.03, 15.73], [7.45, 2.38, 16.61], [7.45, 5.22, 17.61], [7.45, 8.02, 18.57], [7.45, 1.44, 19.52], [7.45, 4.22, 20.45], [7.45, 7.06, 21.44], [7.45, 0.46, 22.36], [2.98, 3.2, 11.98]], "top_of_the_easiest_route_A": [[0.0, 4.36, 0.0], [0.0, 1.32, 1.29], [0.0, 1.32, 24.13], [2.98, 4.36, 0.0], [2.98, 1.32, 1.29], [2.98, 1.32, 24.13], [5.96, 4.36, 0.0], [5.96, 1.32, 1.29], [5.96, 1.32, 24.13], [1.49, 8.92, 0.0], [1.49, 6.07, 1.3], [1.49, 3.24, 1.94], [1.49, 3.24, 23.49], [1.49, 6.07, 24.12], [4.47, 8.92, 0.0], [4.47, 6.07, 1.3], [4.47, 3.24, 1.94], [4.47, 3.24, 23.49], [4.47, 6.07, 24.12], [7.45, 8.92, 0.0], [7.45, 6.07, 1.3], [7.45, 3.24, 1.94], [7.45, 3.24, 23.49], [7.45, 6.07, 24.12], [0.0, 7.97, 2.09], [0.0, 5.12, 3.06], [0.01, 2.37, 4.03], [0.01, 8.97, 4.98], [0.02, 6.14, 5.87], [0.03, 3.33, 6.87], [0.03, 0.54, 7.82], [0.03, 7.12, 8.7], [0.04, 4.34, 9.66], [0.07, 1.52, 10.7], [0.04, 8.09, 11.43], [0.03, 5.22, 12.69], [-0.02, 8.01, 14.0], [-0.01, 1.44, 14.74], [-0.03, 4.26, 15.74], [-0.03, 7.03, 16.72], [-0.03, 0.46, 17.62], [-0.02, 3.27, 18.56], [-0.02, 6.08, 19.55], [-0.02, 8.92, 20.45], [-0.01, 2.34, 21.4], [-0.01, 5.09, 22.36], [-0.01, 7.96, 23.34], [2.98, 7.97, 2.08], [2.98, 5.12, 3.06], [2.99, 2.37, 4.03], [2.99, 8.96, 4.97], [3.0, 6.14, 5.87], [3.0, 3.33, 6.87], [3.0, 0.53, 7.79], [3.0, 7.12, 8.7], [3.0, 4.34, 9.67], [3.05, 1.51, 10.72], [3.01, 8.09, 11.43], [3.06, 5.35, 12.64], [2.97, 7.97, 14.01], [2.94, 1.26, 14.87], [2.93, 4.25, 15.79], [2.95, 7.02, 16.74], [2.95, 0.44, 17.68], [2.96, 3.26, 18.57], [2.96, 6.08, 19.56], [2.96, 8.91, 20.47], [2.97, 2.34, 21.4], [2.97, 5.09, 22.36], [2.97, 7.96, 23.34], [5.96, 7.97, 2.08], [5.96, 5.12, 3.07], [5.97, 2.37, 4.03], [5.97, 8.96, 4.97], [5.97, 6.14, 5.88], [5.98, 3.34, 6.88], [5.98, 0.52, 7.79], [5.98, 7.11, 8.7], [5.99, 4.35, 9.64], [6.01, 1.5, 10.71], [5.97, 8.1, 11.42], [6.02, 5.16, 12.66], [5.92, 8.0, 13.99], [5.92, 1.4, 14.73], [5.89, 4.25, 15.74], [5.94, 7.03, 16.72], [5.93, 0.45, 17.65], [5.93, 3.27, 18.55], [5.94, 6.08, 19.55], [5.94, 8.91, 20.46], [5.94, 2.34, 21.4], [5.95, 5.09, 22.36], [5.95, 7.96, 23.34], [1.5, 0.46, 3.07], [1.5, 7.08, 3.98], [1.5, 4.23, 4.96], [1.51, 1.45, 5.9], [1.51, 8.04, 6.86], [1.52, 5.25, 7.79], [1.54, 2.42, 8.84], [1.53, 9.04, 9.7], [1.52, 6.15, 10.75], [1.56, 0.33, 12.76], [3.39, 3.2, 13.66], [1.49, 6.06, 14.66], [1.44, 8.88, 15.76], [1.47, 2.34, 16.62], [1.45, 5.17, 17.64], [1.47, 7.97, 18.57], [1.47, 1.39, 19.53], [1.47, 4.18, 20.46], [1.48, 7.04, 21.44], [1.48, 0.44, 22.36], [4.47, 0.46, 3.07], [4.48, 7.08, 3.98], [4.48, 4.23, 4.97], [4.49, 1.45, 5.9], [4.49, 8.04, 6.86], [4.47, 5.24, 7.8], [4.48, 2.39, 8.79], [4.48, 9.06, 9.7], [4.5, 6.2, 10.71], [4.54, 3.47, 11.41], [4.44, 0.47, 12.74], [4.46, 6.05, 14.66], [4.46, 8.9, 15.77], [4.44, 2.33, 16.61], [4.44, 5.16, 17.63], [4.45, 7.97, 18.58], [4.45, 1.39, 19.54], [4.45, 4.18, 20.46], [4.46, 7.04, 21.44], [4.46, 0.44, 22.36], [7.45, 0.46, 3.07], [7.46, 7.08, 3.98], [7.46, 4.23, 4.97], [7.46, 1.45, 5.9], [7.47, 8.04, 6.86], [7.5, 5.24, 7.79], [7.48, 2.39, 8.78], [7.49, 9.04, 9.7], [7.48, 6.2, 10.76], [7.45, 3.45, 11.39], [7.4, 0.37, 12.75], [7.3, 3.35, 14.0], [7.43, 6.1, 14.68], [7.41, 8.96, 15.71], [7.41, 2.33, 16.63], [7.42, 5.14, 17.59], [7.42, 7.97, 18.56], [7.43, 1.4, 19.53], [7.43, 4.18, 20.45], [7.43, 7.04, 21.44], [7.44, 0.44, 22.36], [0.47, 2.77, 12.74]]}, "run_times": ["search for forms and paths on the learned potential PET-MAD (155 atoms): 2,774 s on 16 vCPUs (Intel Xeon).", "r²SCAN relaxations of forms, paths and saddles in the DFT code, 43 runs (127 to 155 atoms): 207 to 2,487 s each on 8 vCPUs (AMD EPYC, Intel Xeon).", "search for forms and paths on the learned potential PET-MAD, 9 runs (127 to 155 atoms): 4 to 620 s each on 8 vCPUs (AMD EPYC, Intel Xeon).", "r²SCAN single point, with a search for lower electronic states, in the DFT code, 16 runs (127 to 155 atoms): 32 to 66 s each on one H100.", "PBEsol stresses of the perfect crystal, for its lattice, in the DFT code (2 atoms): 10 s on 16 vCPUs (AMD EPYC).", "PBEsol single point, with a search for lower electronic states, in the DFT code, 5 runs (127 to 155 atoms): 20 to 28 s each on one H100.", "RPBE stresses of the perfect crystal, for its lattice, in the DFT code (2 atoms): 8 s on 16 vCPUs (AMD EPYC).", "RPBE single point, with a search for lower electronic states, in the DFT code, 5 runs (127 to 155 atoms): 19 to 37 s each on one H100.", "r²SCAN single point, with a search for lower electronic states, in the DFT code (156 atoms): 38 s on one H200.", "PBEsol single point, with a search for lower electronic states, in the DFT code (156 atoms): 18 s on one H200.", "RPBE single point, with a search for lower electronic states, in the DFT code (156 atoms): 21 s on one H200.", "r²SCAN single point, with a search for lower electronic states, in the DFT code (128 atoms): 207 s on 16 vCPUs (AMD EPYC).", "PBEsol single point, with a search for lower electronic states, in the DFT code (128 atoms): 87 s on 16 vCPUs (AMD EPYC).", "RPBE single point, with a search for lower electronic states, in the DFT code (128 atoms): 80 s on 16 vCPUs (AMD EPYC)."]}